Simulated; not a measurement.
{"material": "Fm-3m PtIn₂(111) on Fm-3m ScN(100)", "family": "metals on semiconductors and insulators", "design": {"substrate": "ScN", "film": "PtIn2", "fit": 1}, "method": "One abrupt interface between two stoichiometric slabs in vacuum, at 0 K, with the film strained to the substrate. Indices are on the axes of each space group's standard setting. Each crystal was relaxed beforehand in r²SCAN+rVV10 in VASP. The learned potential PET-MAD ranked its faces and endings, and with D3 chose the arrangement, and but for magnetic metals and some other magnets set the film's thinning and inner displacements and each slab's far face, which DFT holds as they are. r²SCAN+rVV10 in our DFT code (PAW, 480 eV, dipole correction) relaxed up to 6 Å on each side of the interface, and the same atoms of each slab alone, for up to three pairs of endings. The values are those of the pair with the highest work of separation less the cost of its two cuts, which is the potential's less what the bare slabs gain in DFT. Band edges are those of the unstrained bulk crystals in HSE06, plus any spin–orbit shift from r²SCAN in VASP, lined up by the atoms' potentials in each slab's middle, and followed to the interface along any field there.", "check_against_measurements": {"summary": "The barriers were compared with published measurements on 249 pairs, whatever face was measured and with a pair's two barriers related by its measured gap, and were 0.45 eV off for electrons and 0.53 for holes (root mean square), with the largest misses on wide gaps. Their differences between two substrates under one metal beat predicting none, though for electrons only narrowly without the gaps of over 5 eV, but those between two metals on one substrate didn't: they were 0.44 eV off against 0.38, though 70% of those measured at 0.2 eV or more had the right sign. The works were compared with those of 62 pairs, mostly from liquid drops on ceramics or glass and then raised by 28% (the median by which the solid metals' calculated surface energies exceed their liquids' measured surface tensions), and were 0.76 J/m² too high on average, most of all on nitrides, SiC and diamond, and their differences were worse than predicting none (1.04 against 0.54 J/m²). The dipole is unchecked. Where two metals' barriers were calculated to differ by 0.65 eV or more, the measured difference was typically a third of that, so a ranking of metals is the calculation's, and may not hold in real contacts. The 25 electron barriers that were calculated at 0.6 eV or less, with 1.5 eV or more for holes, were 0.5 eV too low on average. About a fifth of the library was added after this comparison: most of its magnets, ordered alloys and semimetals, every crystal of over 24 atoms, and those with Pr, Nd or a noble gas. Eleven electron barriers with those metals, seven of them Cr's, were then 0.77 eV off, or 0.43 without Cr on BN, which was 2.2 eV too low. Three more were stopped unfinished.", "properties": {"electron barrier": {"bar": "missed, with an error in a change of substrate of 0.63 eV, against a bar of 0.40 and 1.31 for predicting no change", "least_change_taken_as_resolved": "0.65 eV"}, "hole barrier": {"bar": "missed, with an error in a change of substrate of 0.80 eV, against a bar of 0.40 and 1.71 for predicting no change", "least_change_taken_as_resolved": "0.8 eV"}}, "failed": {"a barrier's change between two metals on one substrate": "an error of 0.44 eV, against a bar of 0.40 and 0.38 for predicting no change", "work of separation": "an error in a change of 1.04 J/m², against a bar of 0.45 and 0.54 for predicting no change"}}, "known_limit": "Against measurements of liquid metals on crystals with a gap, this method's works of separation did worse than predicting no change. They are those of ideal, clean faces, and can be many times the measured ones, above all on diamond, SiC and nitrides. Our DFT code often warns that a k-mesh, which is shifted off Γ, lacks the crystal's symmetry. For 107 bulk crystals with that warning, the HSE06 gaps were within 0.1 eV of VASP's. Its effect on the slabs is untested.", "warnings": ["Nothing tests whether the two crystals would react, or whether this interface could be grown. Other faces, endings or oxygen contents can give very different values."], "caution": "Some of these results are doubtful; see the notes after them.", "substrate": {"formula": "ScN", "space_group": "Fm-3m", "lattice_lengths_A": [4.503, 4.503, 4.503], "face": "(100)", "cells_in_the_ending": 1, "outer_planes_before_relaxing": "ScN, ScN at 2.3 Å", "hse06_gap_eV": 0.92, "r2scan_rvv10_gap_without_spin_orbit_coupling_eV": 0.32, "spin_orbit_coupling_included": false, "bare_ionisation_energy_eV": 4.22, "bare_electron_affinity_eV": 3.3}, "film": {"formula": "PtIn2", "space_group": "Fm-3m", "lattice_lengths_A": [6.387, 6.387, 6.387], "face": "(111)", "cells_in_the_ending": 1, "outer_planes_before_relaxing": "In, Pt at 0.9 Å, In at 1.8 Å", "note": "The lattice lengths are the unstrained crystal's, and the bare levels the strained film's.", "bare_work_function_eV": 4.23}, "fit": "3 cells of PtIn₂(111) on 5 of ScN(100), with [10-1] along [001], in 50.7 Å² and 136 atoms; the film is strained by −0.3% and −4.0% in the plane and +3.0% along its normal", "values": {"electron_barrier_eV": 0.03, "hole_barrier_eV": 0.89, "work_of_separation_J_per_m2": 0.82, "shortest_distance_across_A": 2.37, "interface_dipole_eV": 0.9}, "standard_errors": {"electron_barrier_eV": 0.2, "hole_barrier_eV": 0.2, "interface_dipole_eV": 0.2}, "definitions": {"electron_barrier_eV": "The substrate's conduction edge less the Fermi level.", "hole_barrier_eV": "The Fermi level less the substrate's valence edge.", "work_of_separation_J_per_m2": "The energy to part the interface into two relaxed slabs, with the film still strained.", "shortest_distance_across_A": "The shortest distance between an atom of the substrate and one of the film.", "interface_dipole_eV": "How far joining raises the film's levels against the substrate's, from where a common vacuum level puts them.", "standard_errors": "Rough allowances for tied endings, a field in a slab, charge in r²SCAN's bands or a semimetal's gap on the k-mesh. They aren't statistical, and leave out the method's own error."}, "search": ["the learned potential PET-MAD, with D3's dispersion, relaxed 32 placings, and has a work of separation of 0.98 J/m² for this one", "ScN ends, before relaxing and in one cell of its face, in ScN, ScN at 2.3 Å", "PtIn₂ ends, before relaxing and in one cell of its face, in In, Pt at 0.9 Å, In at 1.8 Å"], "other_endings": [], "bonding": "shortest distance across 2.37 Å (In–N, the film's atom first); contacts within 1.17 times their covalent radii and 0.7 Å of both atoms' shortest: In–N 3.9 per nm² at 2.37–2.38 Å, In–Sc 3.9 per nm² at 2.98–3.01 Å, Pt–Sc 2.0 per nm² at 3.44 Å", "structure": {"cell_A": [[3.184, 3.184, 0.0], [-9.553, 6.369, 0.0], [0.0, 0.0, 50.4]], "symbols": "Sc N Sc N Sc N Sc N Sc N Sc N Sc N Sc N Sc N Sc N Sc N Sc N Sc N Sc N Sc N Sc N Sc N Sc N Sc N Sc N Sc N Sc N Sc N Sc N Sc N Sc N Sc N Sc N Sc N Sc N Sc N Sc N Sc N Sc N Sc N Sc N Sc N Sc N Sc N Sc N Sc N Sc N Sc N Sc N Sc N Sc N Sc N Sc N Sc N Sc N In Pt In In Pt In In Pt In In Pt In In Pt In In Pt In In Pt In In Pt In In Pt In In Pt In In Pt In In Pt In", "substrate_atoms": 100, "positions_from_the_learned_potential_A": [[-4.78, 7.96, 7.31], [-6.37, 6.37, 7.28], [-6.37, 6.37, 9.48], [-4.78, 7.96, 9.47], [-4.78, 7.96, 11.7], [-6.37, 6.37, 11.7], [-6.37, 6.37, 13.95], [-4.78, 7.96, 13.95], [-4.78, 7.96, 16.21], [-6.37, 6.37, 16.21], [-6.37, 6.37, 18.46], [-4.78, 7.96, 18.46], [-4.78, 7.96, 20.71], [-6.37, 6.37, 20.71], [-6.37, 6.37, 22.94], [-4.78, 7.97, 22.96], [-4.77, 7.96, 25.2], [-6.38, 6.38, 25.24], [-6.32, 6.32, 27.47], [-4.75, 7.93, 27.5], [-1.59, 4.78, 7.31], [-3.18, 3.18, 7.28], [-3.18, 3.18, 9.48], [-1.59, 4.78, 9.47], [-1.59, 4.78, 11.7], [-3.18, 3.18, 11.7], [-3.18, 3.18, 13.95], [-1.59, 4.78, 13.95], [-1.59, 4.78, 16.21], [-3.18, 3.18, 16.21], [-3.18, 3.18, 18.46], [-1.59, 4.78, 18.46], [-1.59, 4.78, 20.71], [-3.18, 3.18, 20.71], [-3.19, 3.19, 22.9], [-1.59, 4.78, 22.9], [-1.6, 4.78, 25.09], [-3.19, 3.19, 25.11], [-3.18, 3.18, 27.23], [-1.58, 4.77, 27.25], [-4.78, 4.78, 7.31], [-3.18, 6.37, 7.28], [-3.18, 6.37, 9.48], [-4.78, 4.78, 9.47], [-4.78, 4.78, 11.7], [-3.18, 6.37, 11.7], [-3.18, 6.37, 13.95], [-4.78, 4.78, 13.95], [-4.78, 4.78, 16.21], [-3.18, 6.37, 16.21], [-3.18, 6.37, 18.46], [-4.78, 4.78, 18.46], [-4.78, 4.78, 20.71], [-3.18, 6.37, 20.71], [-3.2, 6.38, 22.92], [-4.79, 4.79, 22.92], [-4.79, 4.79, 25.15], [-3.19, 6.38, 25.16], [-3.1, 6.29, 27.35], [-4.76, 4.76, 27.3], [-7.96, 7.96, 7.31], [-6.37, 9.55, 7.28], [-9.55, 6.37, 9.48], [1.59, 1.59, 9.47], [1.59, 1.59, 11.7], [0.0, 0.0, 11.7], [0.0, 0.0, 13.95], [1.59, 1.59, 13.95], [1.59, 1.59, 16.21], [0.0, 0.0, 16.21], [0.0, 0.0, 18.46], [-7.96, 7.96, 18.46], [1.59, 1.59, 20.71], [-9.55, 6.37, 20.71], [-6.36, 9.54, 22.93], [-7.95, 7.95, 22.95], [-7.95, 7.95, 25.18], [-6.36, 9.54, 25.23], [-0.07, 0.07, 27.4], [1.55, 1.63, 27.46], [-1.59, 1.59, 7.31], [0.0, 3.18, 7.28], [0.0, 3.18, 9.48], [-1.59, 1.59, 9.47], [-1.59, 1.59, 11.7], [-0.0, 3.18, 11.7], [0.0, 3.18, 13.95], [-1.59, 1.59, 13.95], [-1.59, 1.59, 16.21], [0.0, 3.18, 16.21], [0.0, 3.18, 18.46], [-1.59, 1.59, 18.46], [-1.59, 1.59, 20.71], [0.0, 3.18, 20.71], [0.01, 3.18, 22.91], [-1.58, 1.58, 22.91], [-1.59, 1.59, 25.11], [0.01, 3.18, 25.14], [-0.06, 3.25, 27.29], [-1.61, 1.61, 27.26], [-0.65, 3.83, 43.12], [-2.43, 5.61, 42.2], [-3.16, 3.15, 41.18], [-2.42, 5.6, 39.39], [-3.15, 3.14, 38.4], [-0.7, 3.87, 37.4], [-3.13, 3.12, 35.6], [-0.66, 3.84, 34.58], [-2.45, 5.62, 33.62], [-0.61, 3.79, 31.73], [-2.54, 5.72, 30.84], [-3.2, 3.19, 30.22], [-5.95, 9.13, 43.12], [-1.37, 1.37, 42.2], [1.09, 2.09, 41.18], [-1.36, 1.35, 39.39], [1.09, 2.08, 38.4], [-6.0, 9.18, 37.4], [1.12, 2.06, 35.6], [-6.01, 9.18, 34.62], [-1.42, 1.41, 33.54], [-5.97, 9.14, 31.85], [-1.32, 1.31, 30.67], [1.21, 1.97, 29.77], [-4.89, 4.89, 43.12], [-6.68, 6.67, 42.2], [-4.22, 7.4, 41.18], [-6.66, 6.66, 39.39], [-4.21, 7.39, 38.4], [-4.94, 4.93, 37.4], [-4.19, 7.37, 35.6], [-4.92, 4.91, 34.64], [-6.72, 6.71, 33.67], [-4.94, 4.93, 31.9], [-6.67, 6.66, 30.91], [-4.36, 7.54, 29.81]], "relaxed_positions_A": [[-4.78, 7.96, 7.31], [-6.37, 6.37, 7.28], [-6.37, 6.37, 9.48], [-4.78, 7.96, 9.47], [-4.78, 7.96, 11.7], [-6.37, 6.37, 11.7], [-6.37, 6.37, 13.95], [-4.78, 7.96, 13.95], [-4.78, 7.96, 16.21], [-6.37, 6.37, 16.21], [-6.37, 6.37, 18.46], [-4.78, 7.96, 18.46], [-4.78, 7.96, 20.71], [-6.37, 6.37, 20.71], [-6.37, 6.37, 22.96], [-4.78, 7.97, 22.98], [-4.78, 7.96, 25.25], [-6.38, 6.38, 25.27], [-6.32, 6.32, 27.53], [-4.75, 7.94, 27.54], [-1.59, 4.78, 7.31], [-3.18, 3.18, 7.28], [-3.18, 3.18, 9.48], [-1.59, 4.78, 9.47], [-1.59, 4.78, 11.7], [-3.18, 3.18, 11.7], [-3.18, 3.18, 13.95], [-1.59, 4.78, 13.95], [-1.59, 4.78, 16.21], [-3.18, 3.18, 16.21], [-3.18, 3.18, 18.46], [-1.59, 4.78, 18.46], [-1.59, 4.78, 20.71], [-3.18, 3.18, 20.71], [-3.19, 3.19, 22.93], [-1.6, 4.78, 22.92], [-1.6, 4.78, 25.12], [-3.19, 3.19, 25.13], [-3.18, 3.18, 27.28], [-1.59, 4.77, 27.27], [-4.78, 4.78, 7.31], [-3.18, 6.37, 7.28], [-3.18, 6.37, 9.48], [-4.78, 4.78, 9.47], [-4.78, 4.78, 11.7], [-3.18, 6.37, 11.7], [-3.18, 6.37, 13.95], [-4.78, 4.78, 13.95], [-4.78, 4.78, 16.21], [-3.18, 6.37, 16.21], [-3.18, 6.37, 18.46], [-4.78, 4.78, 18.46], [-4.78, 4.78, 20.71], [-3.18, 6.37, 20.71], [-3.2, 6.38, 22.95], [-4.79, 4.79, 22.94], [-4.79, 4.79, 25.19], [-3.19, 6.38, 25.19], [-3.1, 6.29, 27.4], [-4.76, 4.76, 27.34], [-7.96, 7.96, 7.31], [-6.37, 9.55, 7.28], [-9.55, 6.37, 9.48], [1.59, 1.59, 9.47], [1.59, 1.59, 11.7], [0.0, 0.0, 11.7], [0.0, 0.0, 13.95], [1.59, 1.59, 13.95], [1.59, 1.59, 16.21], [0.0, 0.0, 16.21], [0.0, 0.0, 18.46], [-7.96, 7.96, 18.46], [1.59, 1.59, 20.71], [-9.55, 6.37, 20.71], [-6.36, 9.55, 22.96], [-7.96, 7.96, 22.97], [-7.96, 7.96, 25.23], [-6.36, 9.55, 25.26], [-0.08, 0.08, 27.45], [1.54, 1.65, 27.5], [-1.59, 1.59, 7.31], [0.0, 3.18, 7.28], [0.0, 3.18, 9.48], [-1.59, 1.59, 9.47], [-1.59, 1.59, 11.7], [0.0, 3.18, 11.7], [0.0, 3.18, 13.95], [-1.59, 1.59, 13.95], [-1.59, 1.59, 16.21], [0.0, 3.18, 16.21], [0.0, 3.18, 18.46], [-1.59, 1.59, 18.46], [-1.59, 1.59, 20.71], [0.0, 3.18, 20.71], [0.01, 3.18, 22.94], [-1.58, 1.58, 22.93], [-1.59, 1.59, 25.15], [0.0, 3.18, 25.17], [-0.07, 3.26, 27.34], [-1.62, 1.62, 27.28], [-0.63, 3.78, 43.17], [-2.42, 5.57, 42.25], [-3.14, 3.11, 41.24], [-2.4, 5.56, 39.45], [-3.14, 3.1, 38.46], [-0.68, 3.83, 37.46], [-3.12, 3.08, 35.65], [-0.64, 3.8, 34.64], [-2.42, 5.59, 33.68], [-0.62, 3.79, 31.81], [-2.53, 5.72, 30.92], [-3.19, 3.18, 30.27], [-5.94, 9.09, 43.17], [-1.36, 1.33, 42.25], [1.1, 2.05, 41.24], [-1.34, 1.31, 39.45], [1.11, 2.04, 38.46], [-5.99, 9.14, 37.46], [1.13, 2.02, 35.65], [-5.99, 9.14, 34.67], [-1.38, 1.37, 33.6], [-5.95, 9.12, 31.89], [-1.31, 1.32, 30.76], [1.23, 1.96, 29.82], [-4.88, 4.85, 43.17], [-6.66, 6.63, 42.25], [-4.21, 7.36, 41.24], [-6.65, 6.62, 39.45], [-4.2, 7.35, 38.46], [-4.93, 4.89, 37.46], [-4.18, 7.32, 35.65], [-4.9, 4.87, 34.68], [-6.7, 6.68, 33.7], [-4.93, 4.92, 31.94], [-6.65, 6.65, 30.94], [-4.34, 7.52, 29.84]], "largest_force_eV_per_A": 0.015}, "notes_on_the_results": {"warnings": ["The Fermi level has reached r²SCAN's own conduction band, whose carriers hold it back, so the barriers are less sure. The edges are read just behind the relaxed atoms."]}, "run_times": ["structure search with the learned potential PET-MAD and D3 (136 atoms): 125 s on 16 vCPUs (Intel Xeon).", "r²SCAN+rVV10 potentials and edges of a bulk crystal in our DFT code (2 atoms): 3 s on 16 vCPUs (AMD EPYC).", "HSE06 band edges of a bulk crystal in our DFT code (2 atoms): 4 s on 16 vCPUs (AMD EPYC).", "r²SCAN+rVV10 relaxation of a slab in our DFT code, 3 runs (36 to 136 atoms): 74 to 289 s each on 16 vCPUs (AMD EPYC, Intel Xeon).", "r²SCAN+rVV10 single point of a slab in our DFT code (136 atoms): 316 s on 60 vCPUs (AMD EPYC).", "r²SCAN+rVV10 single point of a slab in our DFT code, 2 runs (36 to 100 atoms): 66 to 145 s each on 16 vCPUs (AMD EPYC, Intel Xeon)."]}